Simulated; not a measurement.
{"property": "nucleation of a metal on a surface: a small cluster, flat against heaped", "metal": "Sb", "atoms": 2, "substrate": "bare wurtzite ZnO(10-10)", "series": ["Sb clusters on bare wurtzite ZnO(10-10), by the number of atoms", "Clusters of 2 atoms on bare wurtzite ZnO(10-10), by the metal", "Clusters of 2 Sb atoms, by the substrate"], "slab": "The slab was cut from the bulk crystal, with 4 bilayers, of which the lowest 2 are held. Its back is bare and relaxed. Its cell has 128 atoms.", "method": "Plane-wave PAW DFT, with a dipole correction, a 2×2 k-mesh shifted off Γ and 0.03 eV of Gaussian smearing, from which the energies are extrapolated to none. r²SCAN+rVV10 (cutoff 570 eV) chose the structures. PBEsol (510 eV) and rev-vdW-DF2 (510 eV) relaxed those again wherever they give a value, with no wider search. All are on r²SCAN+rVV10's lattice. HSE06+D3(BJ) (510 eV) gives single points on r²SCAN+rVV10's structures. In the DFT code each final energy had a search for lower electronic states with collinear spins, which doesn't try every magnetic order. There is no spin–orbit, zero-point or thermal term, and no vibrations were calculated. The free atom is in each method's lowest state, which needn't be the real atom's.", "search": "The learned potentials PET-MAD-S v1.6.0 and PET-OMat-S v1.0.0 (with D3) and a third one relaxed 350 random, grown and altered starts, and any that split or came within 4.3 Å of its periodic image was dropped. r²SCAN+rVV10 at 450 eV on a 1×1 k-mesh shifted off Γ began to relax 13 of their low structures, and went on with 1, of which 1 had the full settings. A potential also chose some of the relaxations' steps, but every structure here ends on DFT's own forces (at most 0.06 eV/Å, or 0.08 in the other relaxed methods).", "definitions": "A cluster is heaped if an atom sits on top of others, or stands over 1.2 Å above one and clearly further from the slab, so an upright one counts. Any other is called flat, and can be tilted, puckered or even three-dimensional. Either may be a saddle. One under which a bond of the slab has parted counts apart, as reacted. Reactions, alloying and defects weren't searched for. But for their difference, the energies are of the lower of flat and heaped, and a positive binding is a gain.", "known_errors": "This method missed our own marks against measurements. In r²SCAN+rVV10, dimers' binding on metals had a median error of 47% (0.09 eV; always guessing the measured median gives 34%), too strong in 6 of 14, with the right sign in 10 of 11 changes over 0.1 eV. Lone atoms' binding, nearly all on metals, had a median error of 26% (0.53 eV; always guessing the measured median gives 15%), too strong in 21 of 26, with the right sign in 48 of 62 changes over 0.1 eV. Whether the flat cluster of six is the lower gave the observed wetting in 50 of 59 pairs, and wrongly said 'wets' in 9 and 'does not wet' in 0, while guessing that metals alone are wetted gets 50. No nitride, silica or passivated face was among these. A search of twice the effort from another seed, on 25 random pairs of this sort, ended over 0.1 eV lower for 8 of 129 structures and as much higher for 1 (by at most 1.2 eV, or 11% of that one's binding against free atoms). It found 6 forms that the first hadn't, and missed 3. With a denser mesh (and a metal one layer thicker) or a wider sheet, the binding per atom of 12 clusters of four against free atoms moved by at most 0.09 eV (2%). Heaped less flat moved by at most 0.11 eV (10% of its mean size), but for one case whose new search missed the lowest heap, by 2.0 eV.", "energies_eV": {"binding per atom, against lone adatoms": {"r²SCAN+rVV10": 0.78, "PBEsol": 0.94, "rev-vdW-DF2": 0.82, "HSE06+D3(BJ)": 0.82}, "binding of the last atom, against a lone adatom": {"r²SCAN+rVV10": 1.56, "PBEsol": 1.89, "rev-vdW-DF2": 1.64, "HSE06+D3(BJ)": 1.64}, "binding per atom, against free atoms": {"r²SCAN+rVV10": 2.59, "PBEsol": 2.79, "rev-vdW-DF2": 2.74, "HSE06+D3(BJ)": 2.69}}, "agreement_on_the_sign": {"binding per atom, against lone adatoms": "all 4 methods agree"}, "forms_not_found": {"heaped": "Of the heaped structures that r²SCAN+rVV10 followed, 3 became flat."}, "structures_in_r²SCAN+rVV10": {"surface_cell_ang": [[12.9, 0.0], [0.0, 10.39]], "flat": {"shape": "a line", "raised_atoms": 0, "distances_between_neighbours_ang": [2.74], "each_atom's_nearest_in_the_slab_ang": ["Zn 2.67, Zn 2.67", "O 2.10, O 2.10"], "heights_over_the_clean_slab's_highest_atom_but_H_ang": [2.37, 1.6], "largest_move_of_a_slab_atom_but_H_ang": 0.6, "bader_charge_e": 0.71, "atoms'_Hirshfeld_moments_muB": [0.0, 0.0], "moment_of_the_cell_muB": 0.0, "highest_filled_and_lowest_empty_level_on_the_mesh_from_the_vacuum_eV": [-5.48, -4.2], "binding_within_the_cluster_lifted_off_and_frozen_eV": 2.49, "binding_of_that_frozen_cluster_to_the_slab_eV": 2.69, "distance_to_its_periodic_image_ang": 7.8, "atoms_from_its_middle_ang": ["Sb 0.00 -1.31 0.38", "Sb 0.00 1.31 -0.38"], "nearest_slab_atoms_ang": ["O 1.41 1.06 -1.92", "O -1.41 1.06 -1.92", "Zn -1.50 -1.08 -1.82", "Zn 1.50 -1.08 -1.82", "Zn 0.00 1.62 -3.21"]}}, "states_in_HSE06+D3(BJ)": {"flat": {"moment_of_the_cell_muB": 0.0, "highest_filled_and_lowest_empty_level_on_the_mesh_from_the_vacuum_eV": [-5.7, -3.84]}, "clean slab": {"band_edges_from_the_vacuum_on_a_2x2_mesh_through_Gamma_eV": [-6.7, -4.17]}}, "lone_adatom": {"binding_against_the_free_atom_eV": {"r²SCAN+rVV10": 1.81, "PBEsol": 1.85, "rev-vdW-DF2": 1.92, "HSE06+D3(BJ)": 1.87}, "in_r²SCAN+rVV10": {"each_atom's_nearest_in_the_slab_ang": ["O 2.11"], "heights_over_the_clean_slab's_highest_atom_but_H_ang": [1.84], "largest_move_of_a_slab_atom_but_H_ang": 0.61, "bader_charge_e": 0.36, "atoms'_Hirshfeld_moments_muB": [0.8], "moment_of_the_cell_muB": 1.0, "highest_filled_and_lowest_empty_level_on_the_mesh_from_the_vacuum_eV": [-5.28, -4.12]}}, "free_atom's_unpaired_electrons": {"r²SCAN+rVV10": 3.0, "PBEsol": 3.0, "rev-vdW-DF2": 3.0, "HSE06+D3(BJ)": 3.0}, "clean_slab_in_r²SCAN+rVV10": {"band_edges_from_the_vacuum_on_a_2x2_mesh_through_Gamma_eV": [-5.91, -4.65]}, "run_times": ["relaxations with a learned potential, and not DFT, 5 runs (129 to 130 atoms): 1 to 11 s each on one shared H100.", "search for a cluster's structures on the learned potential PET-MAD-S v1.6.0, 2 runs (129 to 130 atoms): 185 to 550 s each on 8 vCPUs (AMD EPYC, Intel Xeon).", "search for a cluster's structures on the learned potential PET-OMat-S v1.0.0, 2 runs (129 to 130 atoms): 166 to 513 s each on 8 vCPUs (AMD EPYC, Intel Xeon).", "r²SCAN+rVV10 points of a first look at a cluster, in the DFT code, 7 runs (129 to 130 atoms): 151 to 586 s each on 8 vCPUs (AMD EPYC, AMD EPYC 9755, Intel Xeon).", "r²SCAN+rVV10 points of a first look at a cluster (first steps chosen on PET-MAD-S v1.6.0, corrected to them), in the DFT code, 6 runs (129 to 130 atoms): 248 to 831 s each on 8 vCPUs (AMD EPYC, AMD EPYC 9755, Intel Xeon).", "r²SCAN+rVV10 points of a first look at a cluster (first steps chosen on PET-OMat-S v1.0.0, corrected to them), in the DFT code, 10 runs (129 to 130 atoms): 142 to 979 s each on 8 vCPUs (AMD EPYC, AMD EPYC 9755, Intel Xeon).", "r²SCAN+rVV10 points that relax a cluster (first steps chosen on PET-OMat-S v1.0.0, corrected to them), in the DFT code, 2 runs (129 to 130 atoms): 53 to 602 s each on 8 vCPUs (AMD EPYC, Intel Xeon).", "r²SCAN+rVV10 points that relax a cluster, with the search for lower states (first steps chosen on PET-OMat-S v1.0.0, corrected to them), in the DFT code (130 atoms): 318 s on 16 vCPUs (AMD EPYC).", "PBEsol points that relax a cluster, with the search for lower states (first steps chosen on PET-OMat-S v1.0.0, corrected to them), in the DFT code (130 atoms): 190 s on 16 vCPUs (Intel Xeon).", "rev-vdW-DF2 points that relax a cluster, with the search for lower states (first steps chosen on PET-OMat-S v1.0.0, corrected to them), in the DFT code (130 atoms): 286 s on 16 vCPUs (Intel Xeon).", "HSE06+D3(BJ) single point of a cluster on its slab, with the search for lower states, in the DFT code, 2 runs (129 to 130 atoms): 2,060 to 2,706 s each on 32 vCPUs (AMD EPYC 9755, Intel Xeon).", "r²SCAN+rVV10 single points of a cluster lifted off its slab, with the search for lower states, in the DFT code (2 atoms): 122 s on 8 vCPUs (Intel Xeon).", "r²SCAN+rVV10 relaxation of a clean slab (128 atoms): 218 s on 16 vCPUs (AMD EPYC).", "test of whether clusters break a slab's bonds, on the learned potential PET-MAD-S v1.6.0 (132 atoms): 170 s on 4 vCPUs (AMD EPYC).", "test of whether clusters break a slab's bonds, on the learned potential PET-OMat-S v1.0.0 (132 atoms): 155 s on 4 vCPUs (AMD EPYC).", "drawing of a cluster's random starts, 14 runs (129 to 134 atoms): 3 to 4 s each on 4 vCPUs (AMD EPYC, Intel Xeon).", "r²SCAN+rVV10 points that relax a cluster, in the DFT code (129 atoms): 152 s on 8 vCPUs (Intel Xeon).", "r²SCAN+rVV10 points that relax a cluster (first steps chosen on PET-MAD-S v1.6.0, corrected to them), in the DFT code, 2 runs (129 atoms): 231 to 343 s each on 8 vCPUs (AMD EPYC).", "r²SCAN+rVV10 points that relax a cluster, with the search for lower states, in the DFT code (129 atoms): 393 s on 16 vCPUs (AMD EPYC).", "PBEsol relaxation of a clean slab, 2 runs (128 atoms): 20 to 244 s each on 16 vCPUs (AMD EPYC).", "PBEsol points that relax a cluster, with the search for lower states, in the DFT code (129 atoms): 185 s on 16 vCPUs (AMD EPYC).", "rev-vdW-DF2 relaxation of a clean slab, 2 runs (128 atoms): 34 to 273 s each on 16 vCPUs (AMD EPYC).", "rev-vdW-DF2 points that relax a cluster, with the search for lower states, in the DFT code (129 atoms): 192 s on 16 vCPUs (AMD EPYC).", "r²SCAN+rVV10 single point of a clean slab, with the search for lower states, in the DFT code (128 atoms): 152 s on 16 vCPUs (AMD EPYC).", "r²SCAN+rVV10 states of a free atom in the DFT code (1 atoms): 58 s on 8 vCPUs (AMD EPYC).", "r²SCAN+rVV10 single point of a clean slab, for its band edges, in the DFT code (128 atoms): 11 s on one H200.", "PBEsol single point of a clean slab, with the search for lower states, in the DFT code (128 atoms): 90 s on 16 vCPUs (AMD EPYC).", "PBEsol states of a free atom in the DFT code (1 atoms): 46 s on 8 vCPUs (Intel Xeon).", "rev-vdW-DF2 single point of a clean slab, with the search for lower states, in the DFT code (128 atoms): 140 s on 16 vCPUs (AMD EPYC).", "rev-vdW-DF2 states of a free atom in the DFT code (1 atoms): 109 s on 8 vCPUs (Intel Xeon).", "HSE06+D3(BJ) single point of a clean slab, with the search for lower states, in the DFT code (128 atoms): 55 s on one H200.", "HSE06+D3(BJ) states of a free atom in the DFT code (1 atoms): 38 s on 8 vCPUs (Intel Xeon).", "HSE06+D3(BJ) single point of a clean slab, for its band edges, in the DFT code (128 atoms): 12 s on one H200."]}